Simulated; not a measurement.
{"film": "amorphous In–Ga–Zn oxide (In:Ga:Zn = 2:1:1)", "defect": "one F in place of an O", "method": "Plane-wave PAW DFT in our DFT code, at the one k-point (¼, ¼, ¼) and at the film's own fixed lattice. r²SCAN found the structures, with the middle of a smooth cutoff at 330 eV in the searches and then at 540 eV. HSE06, DD-PBE0 and HISS are single points at those structures, at 510 eV. DD-PBE0 has 1/ε∞ = 0.267 of exact exchange, by the film's calculated ε∞, and HISS is a double range-separated hybrid. An even number of electrons was relaxed without spin, and then tested for a lower magnetic state in r²SCAN, but not in the hybrids. \"HSE06, relaxed\" is no single point, but has each structure converged again in HSE06. At each charge DFT relaxed starting structures about the site. Where a first round of those gave a form of the wanted sort, with an even number of electrons, a learned potential proposed more. The lowest form of that sort was taken, which needn't be the lowest in the cell. Where hops were searched, it then settled, step by step, into any lower minimum that it reaches with its charge kept, either over less than 0.2 eV or, if that minimum is no hop away, by a way no higher than its lowest hop. The film wasn't annealed about it. At +1 it's the ion F⁻ at the chosen O's site, or within 2.5 Å of it. At −1, r²SCAN searched for a form that traps two further electrons on metals, of which one lies within 4.2 Å of that site or of the ion. Where there is none, or the level (+1/−1) lies over the conduction edge, it's a shallow donor as far as this search shows, and any such trap is at most metastable. Its starts had the ion at or beside its site, so that form and level are for an ion that has had no time to diffuse away. Parting into a neutral vacancy and a distant ion is often lower, and is estimated apart, where both were calculated. That adds the vacancy's formation energy to that of the added ion that is its cell's lowest in r²SCAN, with no interaction or barrier. Charge 0 wasn't searched, since all three traps of one electron that we tested gave it to the band in a larger cell. A hop moves the defect by over 1.5 Å, or changes which anions are bonded to each other. It keeps its charge all the way, and in r²SCAN has a barrier back of at least 0.15 eV. Ways on which the charge leaves for a band weren't aimed at, and don't count. A move of under 2.5 Å counts only if the ion both loses a metal and gains one. Changing places with an O was hardly searched. A hop may only cross the void that it's in, and leaving that can take several times as much, so the lowest doesn't show how mobile it is. Its hops were aimed at places between the film's atoms. Most leave its own site vacant, though an O may move in. Those by way of a second vacancy, which may be far lower, weren't searched. A hop's barrier is r²SCAN's highest saddle over the start, with no zero-point energy or correction for images. Where it has several, those within 0.1 eV of that one were tested too, and some lower ones, as where its prefactor is large. Its rate adds the waiting time over any of them that lengthens the wait by a quarter or more in some method. An untested one may still be the slowest. A rate is along that one way, and counts no time in any minimum but the start. A hop's end may fall further. A single hop may be undone, so these aren't the activation energies of diffusion. Rates are from harmonic transition-state theory with quantum modes and no thermal expansion, times Skodje and Truhlar's tunnelling factor for a parabolic barrier. A prefactor is one saddle's rate divided by exp(−barrier/kT), so it includes the zero-point energy, which the barrier leaves out. Every method's rate has r²SCAN's prefactor, in which any other mode within 15 cm⁻¹ of zero counts as 15. A hop is a site's lowest of its sort in r²SCAN, even where the defect would sooner ionise. A site has no value where none of that sort was converged, and may have none where its search suggests a lower one, so those that have one needn't be typical. Nor has it one in a method in which the hop is shallow, with a filled level at its start or a counted saddle over the conduction edge or within 0.3 eV of it. Of a site's hops that end with the same sort of bonds among anions, only the lowest counts, and none does where a lower way was left unjoined. Two sites that lead to one form and hop count once. Each quantity is over the sites that have it in all the methods shown, if there are at least four, and a method that lacks over a fifth of its sites isn't shown. Any groups are by the metals about the defect's anion at the start.", "film's_making": "The film is modelled by 8 cubic, periodic and stoichiometric cells of 171 atoms, with no surface and no hydrogen of their own. A learned potential cooled each from a melt, at 10 K/ps from 1,900 to 700 K, at no pressure. r²SCAN relaxed the cells to zero pressure, though a cube keeps a shear stress of about 1 GPa, and aged them: it put a vacancy (neutral, and +2) or a proton at each O, or a hydride beside each metal atom, relaxed, undid that and relaxed again, and kept any form that was over 0.04 eV lower with no O–O or metal–metal bond. A wider search can still find lower ones. A sputtered or ALD film isn't made so, and its structure may differ.", "known_errors": {"hops": "At 14 sites of seven such defects in two compositions, r²SCAN's search was repeated with about twice the starts and paths. Two, of F and Cl in an O's place, found lower starts and hadn't ended. Of the others' 14 lowest barriers, eight stayed within 0.05 eV, and six fell, by 3 to 23%, so a lower hop is often missed. Converged again in cells four times as large, in r²SCAN at the lower cutoff, 13 barriers moved by 0.06 eV (root mean square; 4% of their mean), and one of them by about 20%. Another, which moves 26 atoms, didn't converge there. At the same structures, 94 r²SCAN barriers, none of them O₂'s, differed in VASP by 0.05 eV (root mean square; 4% of their mean), and the oxide ion's by 9%. Against the RPA at the same structures, 131 barriers of F, Cl, N₂ and the oxide ion differed by 8% in r²SCAN, 4% in HSE06, 5% in DD-PBE0 and 14% in HISS (root mean squares, over their mean of 1.3 eV). These defects' prefactors weren't tested, and nor was the harmonic approximation."}, "lab_check": {"hops": "We know of no measured barrier or rate that is surely this defect's, so these values are unchecked."}, "density_g/cm³": 6.1, "sites": "16 in 8 cells, each an O that was chosen at random, apart from its cell's others", "of_which_are_in_a_lower_form_of_their_cell,_to_which_the_defect_led,_and_needn't_be_typical": 1, "sites_at_which_a_hop_was_found,_by_charge": {"+1": 16}, "the barrier of the lowest hop found at charge +1 (F moves to another place), in eV": {"sites": 13, "mean": {"r²SCAN": 1.78, "HSE06": 1.85, "DD-PBE0": 1.87, "HISS": 2.03, "HSE06, relaxed": 1.85}, "standard_deviation": {"r²SCAN": 0.57, "HSE06": 0.6, "DD-PBE0": 0.61, "HISS": 0.67, "HSE06, relaxed": 0.6}, "least": {"r²SCAN": 1.03, "HSE06": 1.02, "DD-PBE0": 1.02, "HISS": 0.98, "HSE06, relaxed": 1.01}, "most": {"r²SCAN": 2.73, "HSE06": 2.82, "DD-PBE0": 2.84, "HISS": 3.01, "HSE06, relaxed": 2.81}}, "log10 of the rate per second of the lowest hop found at charge +1 (F moves to another place), at 100 °C": {"sites": 13, "mean": {"r²SCAN": -10.4, "HSE06": -11.4, "DD-PBE0": -11.6, "HISS": -13.8, "HSE06, relaxed": -11.4}, "standard_deviation": {"r²SCAN": 7.4, "HSE06": 7.8, "DD-PBE0": 7.9, "HISS": 8.6, "HSE06, relaxed": 7.8}}, "log10 of the rate per second of the lowest hop found at charge +1 (F moves to another place), at 250 °C": {"sites": 13, "mean": {"r²SCAN": -3.5, "HSE06": -4.2, "DD-PBE0": -4.4, "HISS": -6.0, "HSE06, relaxed": -4.2}, "standard_deviation": {"r²SCAN": 5.2, "HSE06": 5.5, "DD-PBE0": 5.5, "HISS": 6.1, "HSE06, relaxed": 5.5}}, "log10 of the rate per second of the lowest hop found at charge +1 (F moves to another place), at 400 °C": {"sites": 13, "mean": {"r²SCAN": 0.3, "HSE06": -0.3, "DD-PBE0": -0.4, "HISS": -1.6, "HSE06, relaxed": -0.3}, "standard_deviation": {"r²SCAN": 4.0, "HSE06": 4.2, "DD-PBE0": 4.3, "HISS": 4.7, "HSE06, relaxed": 4.2}}}